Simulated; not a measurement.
{"material": "Fd-3m Y₂Ti₂O₇(110) on Fm-3m Cs₂PtCl₆(110)", "family": "junctions of semiconductors and insulators", "design": {"substrate": "Cs2PtCl6", "film": "Y2Ti2O7", "fit": 1}, "method": "One abrupt interface between two stoichiometric slabs in vacuum, at 0 K, with the film strained to the substrate. Indices are on the axes of each space group's standard setting. Each crystal was relaxed beforehand in r²SCAN+rVV10 in VASP. The learned potential PET-MAD ranked its faces and endings, and with D3 chose the arrangement, and but for magnetic metals and some other magnets set the film's thinning and inner displacements and each slab's far face, which DFT holds as they are. r²SCAN+rVV10 in our DFT code (PAW, 480 eV, dipole correction) relaxed up to 6 Å on each side of the interface, and the same atoms of each slab alone, for up to three pairs of endings. The values are those of the pair with the highest work of separation less the cost of its two cuts, which is the potential's less what the bare slabs gain in DFT. Band edges are those of the unstrained bulk crystals in HSE06, plus any spin–orbit shift from r²SCAN in VASP, lined up by the atoms' potentials in each slab's middle, and followed to the interface along any field there.", "check_against_measurements": {"summary": "The valence offsets were compared with published measurements on 103 pairs, whatever face was measured, and the conduction offsets on 40, many of them derived from measured gaps. They were 0.91 and 0.93 eV off (root mean square). Half of the valence offsets were within 0.38 eV, but 19 missed by over 1 eV, and the worst by 3.9 eV. Sorted afterwards, those with a face that is said to be made neutral by a partly filled plane, or with a warning of a field, did no better than predicting no change, and those with a gap of over 6 eV were about 1.2 eV off. The work and the dipole are unchecked. About a fifth of the library was added after this comparison: most of its magnets, ordered alloys and semimetals, every crystal of over 24 atoms, and those with Pr, Nd or a noble gas.", "properties": {"valence offset": {"bar": "missed, with a mean error in a change of 0.92 eV, against a bar of 0.35 and 1.76 for predicting no change", "least_change_taken_as_resolved": "0.95 eV"}, "conduction offset": {"bar": "missed, with a mean error in a change of 0.70 eV, against a bar of 0.35 and 1.42 for predicting no change", "least_change_taken_as_resolved": "0.95 eV"}}}, "known_limit": "Our DFT code often warns that a k-mesh, which is shifted off Γ, lacks the crystal's symmetry. For 107 bulk crystals with that warning, the HSE06 gaps were within 0.1 eV of VASP's. Its effect on the slabs is untested.", "warnings": ["Nothing tests how far the two crystals would react in time, or whether this interface could be grown. Other faces, endings or oxygen contents can give very different values."], "caution": "Some of these results are doubtful; see the notes after them.", "substrate": {"formula": "Cs2PtCl6", "space_group": "Fm-3m", "lattice_lengths_A": [10.153, 10.153, 10.153], "face": "(110)", "cells_in_the_ending": 1, "outer_planes_before_relaxing": "Cl₂, Cs₂PtCl₂ at 1.7 Å (the cut goes through a plane of Cl₄, and leaves it partly filled, with Cl₂)", "on_the_relaxed_bare_face": "each element's outermost atom lies at a depth of 0.0 Å for Cl, 1.6 Å for Pt and 1.6 Å for Cs", "hse06_gap_eV": 3.15, "r2scan_rvv10_gap_without_spin_orbit_coupling_eV": 2.18, "spin_orbit_coupling_included": true, "bare_ionisation_energy_eV": 7.84, "bare_electron_affinity_eV": 4.69}, "film": {"formula": "Y2Ti2O7", "space_group": "Fd-3m", "lattice_lengths_A": [10.079, 10.079, 10.079], "face": "(110)", "cells_in_the_ending": 1, "outer_planes_before_relaxing": "O₂, YTi at 0.3 Å, O₂ at 0.6 Å, Y₂Ti₂O₆ at 2.1 Å (the cut goes through a plane of O₄, and leaves it partly filled, with O₂)", "on_the_relaxed_bare_face": "each element's outermost atom lies at a depth of 0.0 Å for O, 0.3 Å for Y and 0.3 Å for Ti", "note": "The lattice lengths are the unstrained crystal's, and the bare levels the strained film's.", "hse06_gap_eV": 4.5, "r2scan_rvv10_gap_without_spin_orbit_coupling_eV": 3.29, "spin_orbit_coupling_included": true, "bare_ionisation_energy_eV": 7.05, "bare_electron_affinity_eV": 2.55}, "fit": "1 cell of Y₂Ti₂O₇(110) on 1 of Cs₂PtCl₆(110), with [1-10] along [1-10], in 72.9 Å² and 186 atoms; the film is strained by +0.7% and +0.7% in the plane and −0.4% along its normal", "values": {"valence_offset_eV": 0.56, "conduction_offset_eV": 1.9, "work_of_separation_J_per_m2": 0.54, "shortest_distance_across_A": 2.91, "interface_dipole_eV": -0.23, "alignment": "staggered (type II), with the lower conduction edge in Cs₂PtCl₆ and the higher valence edge in Y₂Ti₂O₇"}, "standard_errors": {}, "definitions": {"valence_offset_eV": "The film's valence edge less the substrate's.", "conduction_offset_eV": "The film's conduction edge less the substrate's.", "work_of_separation_J_per_m2": "The energy to part the interface into two relaxed slabs, with the film still strained.", "shortest_distance_across_A": "The shortest distance between an atom of the substrate and one of the film.", "interface_dipole_eV": "How far joining raises the film's levels against the substrate's, from where a common vacuum level puts them."}, "search": ["the learned potential PET-MAD, with D3's dispersion, relaxed 32 placings, and has a work of separation of 0.60 J/m² for this one", "Cs₂PtCl₆ ends, before relaxing and in one cell of its face, in Cl₂, Cs₂PtCl₂ at 1.7 Å (the cut goes through a plane of Cl₄, and leaves it partly filled, with Cl₂)", "Y₂Ti₂O₇ ends, before relaxing and in one cell of its face, in O₂, YTi at 0.3 Å, O₂ at 0.6 Å, Y₂Ti₂O₆ at 2.1 Å (the cut goes through a plane of O₄, and leaves it partly filled, with O₂)"], "other_endings": [], "bonding": "shortest distance across 2.91 Å (Y–Cl, the film's atom first); contacts within 1.17 times their covalent radii and 0.7 Å of both atoms' shortest: Y–Cl 1.4 per nm² at 2.91 Å, Ti–Cl 2.7 per nm² at 2.98–2.99 Å, O–Cs 5.5 per nm² at 3.04–3.10 Å, Ti–Cs 2.7 per nm² at 3.47–3.70 Å", "structure": {"cell_A": [[7.179, 0.0, 0.0], [0.0, 10.153, 0.0], [0.0, 0.0, 57.6]], "symbols": "Cl Cl Cs Cs Pt Cl Cl Cl Cl Cl Cl Cs Cs Pt Cl Cl Cl Cl Cl Cl Cs Cs Pt Cl Cl Cl Cl Cl Cl Cs Cs Pt Cl Cl Cl Cl Cl Cl Cs Cs Pt Cl Cl Cl Cl Cl Cl Cs Cs Pt Cl Cl Cl Cl O O Y Ti O O Y Y Ti Ti O O O O O O O O O O Y Y Ti Ti O O O O Y Y Ti Ti O O O O O O O O O O Y Y Ti Ti O O O O Y Y Ti Ti O O O O O O O O O O Y Y Ti Ti O O O O Y Y Ti Ti O O O O O O O O O O Y Y Ti Ti O O O O Y Y Ti Ti O O O O O O O O O O Y Y Ti Ti O O O O Y Y Ti Ti O O O O O O O O Y Ti O O", "substrate_atoms": 54, "positions_from_the_learned_potential_A": [[1.93, 5.07, 7.23], [5.24, 5.07, 7.23], [0.0, 7.52, 8.9], [0.0, 2.63, 8.89], [3.59, 5.08, 8.87], [3.59, 2.73, 8.87], [3.59, 7.42, 8.87], [5.25, 5.07, 10.54], [1.93, 5.07, 10.54], [5.53, 10.15, 10.79], [1.65, 10.15, 10.79], [3.59, 2.55, 12.47], [3.59, 7.6, 12.46], [0.0, 0.0, 12.46], [0.0, 7.82, 12.46], [0.0, 2.34, 12.45], [1.65, 10.15, 14.11], [5.53, 10.15, 14.11], [1.94, 5.08, 14.39], [5.24, 5.08, 14.39], [0.0, 7.61, 16.05], [0.0, 2.54, 16.05], [3.59, 5.08, 16.05], [3.59, 2.74, 16.05], [3.59, 7.42, 16.05], [5.24, 5.08, 17.7], [1.94, 5.08, 17.7], [5.53, 10.15, 17.98], [1.65, 10.15, 17.98], [3.59, 2.54, 19.64], [3.59, 7.61, 19.64], [0.0, 0.0, 19.64], [0.0, 7.81, 19.64], [0.0, 2.34, 19.64], [1.65, 0.0, 21.29], [5.53, 0.0, 21.29], [1.94, 5.08, 21.57], [5.24, 5.08, 21.57], [7.18, 7.61, 23.22], [7.18, 2.54, 23.13], [3.59, 5.07, 23.23], [3.59, 2.73, 23.19], [3.59, 7.41, 23.24], [5.24, 5.07, 24.91], [1.93, 5.06, 24.9], [5.54, 0.0, 25.2], [1.58, 0.0, 25.21], [3.56, 2.35, 26.61], [3.56, 7.73, 26.76], [7.15, 0.09, 26.92], [7.15, 7.93, 27.0], [7.15, 2.48, 26.71], [1.65, 0.11, 28.55], [5.46, 0.11, 28.54], [5.57, 0.64, 50.37], [1.51, 0.65, 50.37], [3.55, 9.34, 50.05], [7.14, 9.81, 50.03], [1.38, 8.29, 49.85], [5.71, 8.29, 49.85], [1.73, 1.87, 48.4], [5.35, 1.87, 48.4], [1.66, 7.22, 48.35], [5.43, 7.22, 48.35], [3.54, 0.46, 48.37], [7.13, 3.07, 48.42], [7.14, 6.36, 48.44], [3.54, 7.5, 48.7], [7.14, 0.2, 48.31], [3.54, 3.38, 48.5], [1.52, 8.33, 46.91], [2.09, 5.69, 47.14], [5.0, 5.69, 47.14], [5.57, 8.33, 46.91], [7.13, 4.6, 46.94], [3.55, 9.72, 46.43], [7.13, 9.66, 46.46], [3.55, 4.38, 46.95], [5.67, 0.68, 46.27], [4.99, 3.21, 46.31], [2.09, 3.21, 46.31], [1.41, 0.68, 46.26], [5.28, 6.91, 44.86], [1.81, 6.9, 44.87], [5.36, 2.06, 44.84], [1.75, 2.05, 44.84], [7.13, 5.71, 44.94], [3.54, 8.25, 44.82], [3.54, 1.15, 44.83], [7.14, 2.71, 44.8], [3.55, 5.31, 44.87], [7.13, 8.73, 44.87], [5.01, 3.25, 43.4], [5.66, 0.71, 43.4], [1.42, 0.71, 43.4], [2.07, 3.25, 43.4], [3.54, 9.59, 43.08], [7.13, 4.52, 43.08], [3.54, 4.52, 43.08], [7.13, 9.59, 43.08], [2.07, 5.78, 42.76], [1.42, 8.32, 42.76], [5.66, 8.33, 42.76], [5.01, 5.78, 42.76], [1.75, 1.98, 41.31], [5.34, 1.98, 41.31], [1.75, 7.06, 41.31], [5.34, 7.06, 41.31], [3.54, 0.72, 41.31], [7.13, 3.24, 41.31], [7.13, 6.25, 41.3], [3.54, 7.86, 41.31], [7.13, 0.24, 41.31], [3.54, 3.71, 41.31], [1.42, 8.33, 39.85], [2.08, 5.78, 39.85], [5.01, 5.78, 39.85], [5.66, 8.33, 39.85], [7.13, 4.52, 39.53], [3.54, 9.59, 39.53], [7.13, 9.59, 39.53], [3.54, 4.52, 39.53], [5.66, 0.71, 39.21], [5.01, 3.25, 39.21], [2.07, 3.25, 39.21], [1.42, 0.71, 39.21], [5.34, 7.05, 37.76], [1.75, 7.05, 37.76], [5.34, 1.98, 37.76], [1.75, 1.98, 37.76], [7.13, 5.79, 37.76], [3.54, 8.31, 37.76], [3.54, 1.18, 37.75], [7.13, 2.78, 37.76], [3.55, 5.32, 37.76], [7.13, 8.79, 37.76], [5.01, 3.25, 36.3], [5.66, 0.71, 36.3], [1.42, 0.71, 36.3], [2.07, 3.25, 36.3], [3.54, 9.59, 35.98], [7.13, 4.52, 35.98], [3.54, 4.52, 35.98], [7.13, 9.59, 35.98], [2.07, 5.78, 35.66], [1.42, 8.32, 35.66], [5.66, 8.33, 35.66], [5.01, 5.78, 35.66], [1.69, 1.84, 34.17], [5.4, 1.84, 34.17], [1.76, 7.12, 34.22], [5.33, 7.12, 34.22], [3.54, 0.65, 34.14], [7.13, 3.19, 34.23], [7.13, 6.23, 34.23], [3.54, 7.77, 34.28], [7.13, 0.23, 34.19], [3.54, 3.67, 34.2], [1.43, 8.31, 32.77], [2.07, 5.76, 32.8], [5.02, 5.76, 32.8], [5.65, 8.32, 32.77], [7.14, 4.63, 32.58], [3.55, 9.7, 32.14], [7.14, 9.51, 32.17], [3.55, 4.58, 32.6], [5.68, 0.66, 31.97], [5.07, 3.26, 32.13], [2.02, 3.26, 32.13], [1.41, 0.66, 31.97], [5.35, 7.03, 30.68], [1.74, 7.04, 30.68], [5.26, 2.16, 30.68], [1.83, 2.15, 30.68], [7.13, 5.6, 30.66], [3.54, 8.22, 30.61], [3.55, 1.31, 30.64], [7.14, 2.57, 30.44], [3.54, 5.38, 30.79], [7.13, 8.5, 30.64], [4.94, 3.31, 29.26], [2.15, 3.31, 29.26], [7.14, 4.29, 28.95], [3.54, 4.82, 29.1], [2.03, 5.81, 28.67], [5.06, 5.82, 28.68]], "relaxed_positions_A": [[1.93, 5.07, 7.23], [5.24, 5.07, 7.23], [0.0, 7.52, 8.9], [0.0, 2.63, 8.89], [3.59, 5.08, 8.87], [3.59, 2.73, 8.87], [3.59, 7.42, 8.87], [5.25, 5.07, 10.54], [1.93, 5.07, 10.54], [5.53, 10.15, 10.79], [1.65, 10.15, 10.79], [3.59, 2.55, 12.47], [3.59, 7.6, 12.46], [0.0, 0.0, 12.46], [0.0, 7.82, 12.46], [0.0, 2.34, 12.45], [1.65, 10.15, 14.11], [5.53, 10.15, 14.11], [1.94, 5.08, 14.39], [5.24, 5.08, 14.39], [0.0, 7.61, 16.05], [0.0, 2.54, 16.05], [3.59, 5.08, 16.05], [3.59, 2.74, 16.05], [3.59, 7.42, 16.05], [5.24, 5.08, 17.7], [1.94, 5.08, 17.7], [5.53, 10.15, 17.98], [1.65, 10.15, 17.98], [3.59, 2.54, 19.64], [3.59, 7.61, 19.64], [0.0, 0.0, 19.64], [0.0, 7.81, 19.64], [0.0, 2.34, 19.64], [1.65, 0.0, 21.29], [5.53, 0.0, 21.29], [1.94, 5.08, 21.57], [5.24, 5.08, 21.57], [7.17, 7.61, 23.28], [7.17, 2.55, 23.18], [3.59, 5.07, 23.23], [3.59, 2.73, 23.19], [3.59, 7.41, 23.24], [5.23, 5.07, 24.9], [1.94, 5.07, 24.89], [5.53, 0.01, 25.15], [1.6, 0.01, 25.16], [3.56, 2.34, 26.66], [3.56, 7.75, 26.86], [7.15, 0.1, 26.86], [7.15, 7.95, 26.96], [7.15, 2.48, 26.68], [1.62, 0.14, 28.49], [5.49, 0.14, 28.49], [5.58, 0.64, 50.35], [1.52, 0.64, 50.36], [3.56, 9.34, 50.03], [7.14, 9.81, 50.01], [1.39, 8.29, 49.83], [5.72, 8.29, 49.83], [1.74, 1.87, 48.39], [5.36, 1.87, 48.39], [1.67, 7.22, 48.33], [5.43, 7.22, 48.33], [3.55, 0.45, 48.35], [7.14, 3.07, 48.41], [7.14, 6.36, 48.42], [3.55, 7.5, 48.68], [7.14, 0.19, 48.3], [3.55, 3.38, 48.48], [1.52, 8.33, 46.9], [2.1, 5.69, 47.12], [5.0, 5.68, 47.13], [5.57, 8.33, 46.9], [7.14, 4.6, 46.93], [3.55, 9.71, 46.41], [7.14, 9.66, 46.44], [3.55, 4.38, 46.93], [5.68, 0.68, 46.25], [5.0, 3.21, 46.29], [2.1, 3.2, 46.29], [1.42, 0.68, 46.25], [5.29, 6.91, 44.84], [1.82, 6.9, 44.85], [5.36, 2.06, 44.82], [1.76, 2.05, 44.82], [7.14, 5.71, 44.92], [3.55, 8.25, 44.8], [3.55, 1.15, 44.81], [7.14, 2.71, 44.79], [3.55, 5.31, 44.86], [7.13, 8.73, 44.85], [5.02, 3.25, 43.39], [5.67, 0.7, 43.39], [1.43, 0.7, 43.39], [2.08, 3.25, 43.39], [3.55, 9.59, 43.07], [7.14, 4.52, 43.07], [3.55, 4.51, 43.07], [7.14, 9.59, 43.07], [2.08, 5.78, 42.75], [1.43, 8.32, 42.75], [5.67, 8.32, 42.75], [5.02, 5.78, 42.75], [1.75, 1.98, 41.29], [5.34, 1.97, 41.29], [1.76, 7.05, 41.29], [5.34, 7.05, 41.29], [3.55, 0.71, 41.29], [7.14, 3.24, 41.29], [7.14, 6.25, 41.29], [3.55, 7.86, 41.29], [7.14, 0.24, 41.29], [3.55, 3.71, 41.29], [1.43, 8.32, 39.84], [2.08, 5.78, 39.84], [5.02, 5.78, 39.84], [5.67, 8.32, 39.84], [7.14, 4.51, 39.52], [3.55, 9.59, 39.52], [7.14, 9.59, 39.52], [3.55, 4.51, 39.52], [5.67, 0.71, 39.2], [5.02, 3.25, 39.2], [2.08, 3.25, 39.2], [1.43, 0.71, 39.2], [5.34, 7.05, 37.74], [1.76, 7.05, 37.74], [5.34, 1.98, 37.74], [1.75, 1.98, 37.74], [7.14, 5.79, 37.74], [3.55, 8.31, 37.74], [3.55, 1.17, 37.74], [7.14, 2.78, 37.74], [3.55, 5.32, 37.74], [7.14, 8.78, 37.74], [5.02, 3.25, 36.29], [5.67, 0.7, 36.29], [1.43, 0.7, 36.29], [2.08, 3.25, 36.29], [3.55, 9.59, 35.97], [7.14, 4.52, 35.97], [3.55, 4.51, 35.97], [7.14, 9.59, 35.97], [2.08, 5.78, 35.65], [1.43, 8.32, 35.65], [5.67, 8.32, 35.65], [5.02, 5.78, 35.65], [1.69, 1.83, 34.18], [5.41, 1.83, 34.18], [1.76, 7.12, 34.22], [5.34, 7.12, 34.22], [3.55, 0.64, 34.12], [7.14, 3.18, 34.22], [7.14, 6.23, 34.21], [3.55, 7.77, 34.26], [7.14, 0.23, 34.17], [3.55, 3.66, 34.19], [1.44, 8.31, 32.75], [2.08, 5.75, 32.79], [5.02, 5.75, 32.79], [5.66, 8.31, 32.75], [7.14, 4.61, 32.57], [3.55, 9.69, 32.12], [7.14, 9.48, 32.16], [3.55, 4.58, 32.6], [5.69, 0.65, 31.94], [5.08, 3.26, 32.13], [2.02, 3.25, 32.13], [1.41, 0.65, 31.94], [5.35, 7.0, 30.7], [1.75, 7.0, 30.7], [5.27, 2.15, 30.69], [1.84, 2.15, 30.69], [7.14, 5.59, 30.66], [3.55, 8.2, 30.59], [3.55, 1.3, 30.63], [7.14, 2.57, 30.44], [3.55, 5.37, 30.78], [7.14, 8.47, 30.62], [4.96, 3.3, 29.25], [2.14, 3.3, 29.25], [7.14, 4.27, 28.97], [3.55, 4.8, 29.1], [2.04, 5.81, 28.66], [5.06, 5.81, 28.67]], "largest_force_eV_per_A": 0.07}, "notes_on_the_results": {"warnings": ["Cs₂PtCl₆'s bare levels, and so the dipole, are those of its partly filled plane, and may be far from a real surface's. So may the line-up, where the crystals hardly bond.", "Y₂Ti₂O₇'s bare levels, and so the dipole, are those of its partly filled plane, and may be far from a real surface's. So may the line-up, where the crystals hardly bond."]}, "run_times": ["structure search with the learned potential PET-MAD and D3 (186 atoms): 803 s on 16 vCPUs (AMD EPYC).", "r²SCAN+rVV10 potentials and edges of a bulk crystal in our DFT code, 2 runs (9 to 22 atoms): 8 s each on 16 vCPUs (AMD EPYC).", "HSE06 band edges of a bulk crystal in our DFT code (9 atoms): 10 s on 16 vCPUs (AMD EPYC).", "HSE06 band edges of a bulk crystal in our DFT code (22 atoms): 8 s on 60 vCPUs (AMD EPYC).", "r²SCAN+rVV10 relaxation of a slab in our DFT code, 3 runs (54 to 186 atoms): 45 to 472 s each on 16 vCPUs (Intel Xeon).", "r²SCAN+rVV10 single point of a slab in our DFT code, 3 runs (54 to 186 atoms): 45 to 271 s each on 16 vCPUs (Intel Xeon)."]}